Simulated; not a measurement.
{"title": "An anion takes a neighbour's proton and leaves (the surface: bare β-Si₃N₄(10-10); the earlier steps: 3 × HBr; the atom: NH₂)", "sort": "an anion takes a neighbour's proton and leaves", "series": [{"series": "An anion takes a neighbour's proton and leaves (the earlier steps: 3 × HBr)", "what_changes": "the surface and its site", "here": "bare β-Si₃N₄(10-10); NH₂"}], "method": "The structures were to be converged with r²SCAN+rVV10 on a slab, in VASP 6.6.1, after any search for them with a learned potential.", "no_result": "The step wasn't searched, since no NH₂ of the relaxed surface has NH within 4.8 Å. That is a limit of the search, or an earlier step's proton has moved on. It doesn't show that the step can't happen.", "run_times": ["search for the lowest product with the learned potential PET-MAD and D3(BJ), 3 runs (98 to 102 atoms): 242 to 488 s each on 16 vCPUs (AMD EPYC).", "r²SCAN+rVV10 relaxation in VASP, with the learned potential PET-MAD choosing the steps, 7 runs (96 to 102 atoms): 164 to 546 s each on 32 vCPUs (AMD EPYC, Intel Xeon).", "r²SCAN+rVV10 single point in VASP, after a rough start in RPBE, 7 runs (96 to 102 atoms): 151 to 478 s each on 32 vCPUs (AMD EPYC).", "r²SCAN+rVV10 relaxation of a molecule in VASP, with the learned potential PET-MAD choosing the steps (2 atoms): 61 s on 8 vCPUs (AMD EPYC).", "r²SCAN+rVV10 single point of a molecule in VASP, after a rough start in RPBE (2 atoms): 95 s on 8 vCPUs (AMD EPYC).", "relaxations with the learned potential PET-MAD and D3(BJ) (102 atoms): 319 s on 8 vCPUs (AMD EPYC)."]}